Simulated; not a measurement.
{"title": "Ordered monolayers of R–SO₃H (R = 1H,1H,2H,2H-perfluorodecyl) on bare Pt(111)", "method": "Plane-wave PAW DFT in VASP 6.6.1, at 0 K with no vibrations. rev-vdW-DF2 relaxed the structures, and r²SCAN+rVV10, optB88-vdW and BEEF-vdW are single points on those. The three vdW-DFs use VASP's recommended PAW datasets at 500 eV, and r²SCAN+rVV10 harder ones at 600 eV. The single points have real-space projectors, a dipole correction and on a metal a finer mesh of k-points than the relaxations. Smearing is Gaussian, of 0.15 eV on a metal and otherwise 0.03, and energies are extrapolated to none. At each density, rigid molecules with extended chains were packed from random starts, the learned potential PET-MAD-S with D3 relaxed and varied the best of those, and DFT relaxed the lowest few. The free molecule is the lowest of up to four conformers, with its chain extended.", "known_errors": "This kind of calculation missed our marks against measured monolayers, each of which was compared at its measured density, or else at the one with the lowest energy per molecule. For 33 layers the change of work function was off by 0.5 to 0.6 eV (69 to 87%, by the functional), mostly too negative, which is about as poor as guessing one value. Only 8 of those were measured from a clean face, and there rev-vdW-DF2 was off by 0.4 eV (56%). The tilts of 22 were off by 23° (109%), mostly too large. The thicknesses of 13 were off by 18%, and the densities of 18 by 19%, both mostly too small. The energies are unchecked. A second, harder search of 55 random layers found a packing over 0.1 eV lower for 3 of them, by up to 0.3 eV (16%). It moved their changes of work function, which depend strongly on the packing, by about 0.14 eV (12%) on average, and by up to 1.6 eV. Finer k-points moved 16 layers' energies by at most 0.02 eV (0.3% on average). The layer is a perfect crystal with at most three molecules in its cell, on a flat face. So small a cell can space the heads unevenly, which overstates a layer's crowding. A real layer has disordered chains, domains and pinholes, and may rebuild the face, as thiolates do on Cu, Ag and Au by binding adatoms. The search started from the stated form of the head, with acidic protons free to move, so another form may be lower. No barrier to forming the layer, or to its falling apart, was calculated. The energies leave out the entropy that a gas loses on binding, and any solvent, so they don't by themselves say which density forms. ", "face": {"name": "bare Pt(111)", "made": "The slab was cut from the bulk crystal, with 4 atomic layers. The lowest 2 are held at the bulk's places. It keeps the lattice constants of r²SCAN+rVV10, and was relaxed again in each layer's own cell."}, "molecule": {"formula": "C₁₀H₅F₁₇O₃S", "smiles": "OS(=O)(=O)CCC(F)(F)C(F)(F)C(F)(F)C(F)(F)C(F)(F)C(F)(F)C(F)(F)C(F)(F)F", "R": "1H,1H,2H,2H-perfluorodecyl"}, "equation": "R–SO₃H → RSO₃* + ½ H₂", "notation": "* marks what is on the face, and a negative energy is downhill from the clean face and the gas. A tilt is from the face's normal, and the thickness runs from the clean face's highest atom to each molecule's highest, both other than H, and is averaged over the cell's molecules. The change of work function is that of the vacuum level over the face, against that under the slab.", "layers": [{"molecules_per_nm²": 3.75, "area_per_molecule_Å²": 26.7, "molecules_in_the_cell": 1, "k_points": "8×9", "energy_of_the_equation_per_molecule_eV": {"rev-vdW-DF2": -1.06, "r²SCAN+rVV10": -1.67, "optB88-vdW": -1.77, "BEEF-vdW": -0.8}, "energy_per_area_in_rev-vdW-DF2_eV_per_nm²": -4.0, "change_of_work_function_eV": {"rev-vdW-DF2": -0.59, "r²SCAN+rVV10": -0.54, "optB88-vdW": -0.54, "BEEF-vdW": -0.34}, "work_function_of_the_clean_slab_eV": {"rev-vdW-DF2": 5.99, "r²SCAN+rVV10": 5.84, "optB88-vdW": 6.0, "BEEF-vdW": 5.92}, "tilt_of_each_tail_degrees": [33], "thickness_Å": 15.3, "gauche_bonds_within_the_cell's_tails": 0, "each_molecule's_bonds_to_the_face_Å": ["O–Pt 2.25, O–Pt 2.32, O–Pt 2.35"], "packings_relaxed_with_the_potential": 68, "DFT's_other_packings_above_it_eV_per_molecule": [0.01, 0.02], "notes_on_the_results": {"doubts": ["One of the face's Pt has moved by 1.1 Å under the layer, and the values include that change of the face."]}}, {"molecules_per_nm²": 3.0, "area_per_molecule_Å²": 33.4, "molecules_in_the_cell": 1, "k_points": "6×9", "energy_of_the_equation_per_molecule_eV": {"rev-vdW-DF2": -1.03, "r²SCAN+rVV10": -1.51, "optB88-vdW": -1.64, "BEEF-vdW": -0.8}, "energy_per_area_in_rev-vdW-DF2_eV_per_nm²": -3.1, "change_of_work_function_eV": {"rev-vdW-DF2": -0.23, "r²SCAN+rVV10": -0.18, "optB88-vdW": -0.18, "BEEF-vdW": -0.02}, "work_function_of_the_clean_slab_eV": {"rev-vdW-DF2": 5.98, "r²SCAN+rVV10": 5.84, "optB88-vdW": 5.99, "BEEF-vdW": 5.92}, "tilt_of_each_tail_degrees": [47], "thickness_Å": 13.2, "gauche_bonds_within_the_cell's_tails": 0, "each_molecule's_bonds_to_the_face_Å": ["O–Pt 2.16, O–Pt 2.20"], "packings_relaxed_with_the_potential": 80, "DFT's_other_packings_above_it_eV_per_molecule": [0.01, 0.24]}, {"molecules_per_nm²": 2.5, "area_per_molecule_Å²": 40.0, "molecules_in_the_cell": 1, "k_points": "6×8", "energy_of_the_equation_per_molecule_eV": {"rev-vdW-DF2": -1.01, "r²SCAN+rVV10": -1.38, "optB88-vdW": -1.51, "BEEF-vdW": -0.83}, "energy_per_area_in_rev-vdW-DF2_eV_per_nm²": -2.5, "change_of_work_function_eV": {"rev-vdW-DF2": -0.42, "r²SCAN+rVV10": -0.38, "optB88-vdW": -0.37, "BEEF-vdW": -0.23}, "work_function_of_the_clean_slab_eV": {"rev-vdW-DF2": 5.99, "r²SCAN+rVV10": 5.84, "optB88-vdW": 6.0, "BEEF-vdW": 5.92}, "tilt_of_each_tail_degrees": [51], "thickness_Å": 12.2, "gauche_bonds_within_the_cell's_tails": 0, "each_molecule's_bonds_to_the_face_Å": ["O–Pt 2.17, O–Pt 2.20"], "packings_relaxed_with_the_potential": 80, "DFT's_other_packings_above_it_eV_per_molecule": [0.0, 0.06]}], "between_the_densities": {"molecules_per_nm²_with_the_lowest_energy_per_molecule": {"rev-vdW-DF2": 3.75, "r²SCAN+rVV10": 3.75, "optB88-vdW": 3.75, "BEEF-vdW": 2.5}, "one_density_is_within_0.05_eV_of_the_lowest_in_every_method": true, "energy_of_each_added_molecule_eV": {"from 2.50 to 3.00 per nm²": {"rev-vdW-DF2": -1.2, "r²SCAN+rVV10": -2.2, "optB88-vdW": -2.3, "BEEF-vdW": -0.6}, "from 3.00 to 3.75 per nm²": {"rev-vdW-DF2": -1.2, "r²SCAN+rVV10": -2.3, "optB88-vdW": -2.3, "BEEF-vdW": -0.8}}, "note": "An added molecule's energy is a small difference between two layers, which magnifies their errors several times."}, "structure_of_one_layer": {"molecules_per_nm²": 3.0, "cell_Å": [[-6.939, 2.404, 0.0], [0.0, -4.807, 0.0], [0.0, 0.0, 42.0]], "atoms_Å": ["Pt -1.39 -0.80 1.00 held", "Pt 0.00 -1.60 3.27 held", "Pt -5.55 0.01 5.55", "Pt -4.21 -0.75 7.86", "Pt -2.78 -3.21 1.00 held", "Pt -1.39 -4.01 3.27 held", "Pt -0.01 0.00 5.51", "Pt -5.62 1.64 7.83", "Pt -5.55 1.60 1.00 held", "Pt -4.16 0.80 3.27 held", "Pt -2.79 0.03 5.57", "Pt -1.39 -0.76 7.82", "Pt 0.00 -3.21 1.00 held", "Pt -5.55 -1.60 3.27 held", "Pt -4.17 -2.38 5.55", "Pt -2.78 -3.17 7.87", "Pt -4.16 -0.80 1.00 held", "Pt -2.78 -1.60 3.27 held", "Pt -1.41 -2.40 5.54", "Pt -0.03 -3.17 7.82", "O -2.85 -3.03 10.07", "S -4.00 -2.23 10.62", "O -4.06 -0.86 10.01", "O -5.28 -2.93 10.64", "C -3.49 -1.89 12.29", "C -2.07 -1.32 12.33", "C -1.76 -0.93 13.77", "F -2.57 0.13 14.14", "F -2.06 -1.98 14.61", "C -0.28 -0.51 14.04", "F 0.55 -1.47 13.52", "F -0.04 0.66 13.37", "C 0.07 -0.32 15.57", "F -0.79 0.60 16.08", "F -0.13 -1.52 16.19", "C 1.54 0.14 15.88", "F 1.75 1.34 15.28", "F 2.41 -0.78 15.35", "C 1.85 0.26 17.42", "F 1.58 -0.95 18.00", "F 1.02 1.20 17.97", "C 3.33 0.63 17.78", "F 4.14 -0.41 17.44", "F 3.70 1.72 17.05", "C 3.55 0.96 19.30", "F 2.86 0.08 20.08", "F 3.09 2.22 19.55", "C 5.05 0.91 19.75", "F 5.52 -0.35 19.77", "F 5.81 1.66 18.92", "F 5.14 1.42 21.00", "H -4.24 -1.19 12.68", "H -3.57 -2.84 12.83", "H -1.34 -2.06 11.99", "H -1.97 -0.42 11.69"]}, "run_times": ["rev-vdW-DF2 relaxation of a molecule in VASP, with the learned potential PET-MAD-S choosing the steps, 3 runs (36 atoms): 554 to 1,291 s each on 32 vCPUs (AMD EPYC).", "single points of a molecule in VASP, in rev-vdW-DF2, optB88-vdW, BEEF-vdW (36 atoms): 1,272 s on 32 vCPUs (AMD EPYC).", "single points of a molecule in VASP, in r²SCAN+rVV10 (36 atoms): 409 s on 32 vCPUs (Intel Xeon).", "rev-vdW-DF2 relaxation of a molecule in VASP, with the learned potential PET-MAD-S choosing the steps (2 atoms): 160 s on 8 vCPUs (AMD EPYC).", "single points of a molecule in VASP, in rev-vdW-DF2, optB88-vdW, BEEF-vdW (2 atoms): 206 s on 8 vCPUs (AMD EPYC).", "single points of a molecule in VASP, in r²SCAN+rVV10 (2 atoms): 183 s on 8 vCPUs (AMD EPYC).", "search over packings with the learned potential PET-MAD-S and D3, 3 runs (51 to 59 atoms): 296 to 352 s each on 16 vCPUs (AMD EPYC, Intel Xeon).", "rev-vdW-DF2 relaxation in VASP, with the learned potential PET-MAD-S choosing the steps, 9 runs (51 to 59 atoms): 1,212 to 3,595 s each on 32 vCPUs (AMD EPYC, Intel Xeon).", "rev-vdW-DF2 relaxation in VASP, with the learned potential PET-MAD-S choosing the steps, 8 runs (16 to 24 atoms): 442 to 1,327 s each on 16 vCPUs (AMD EPYC, Intel Xeon).", "single points in VASP, in rev-vdW-DF2, optB88-vdW, BEEF-vdW, 5 runs (51 to 59 atoms): 1,381 to 3,444 s each on 32 vCPUs (AMD EPYC, Intel Xeon).", "single points in VASP, in rev-vdW-DF2, optB88-vdW, BEEF-vdW, 5 runs (16 to 24 atoms): 1,531 to 2,728 s each on 16 vCPUs (AMD EPYC).", "single points in VASP, in r²SCAN+rVV10, 6 runs (16 to 59 atoms): 1,917 to 4,725 s each on 32 vCPUs (AMD EPYC, Intel Xeon).", "single points in VASP, in rev-vdW-DF2, with spin, 3 runs (51 to 59 atoms): 641 to 1,000 s each on 32 vCPUs (AMD EPYC, Intel Xeon)."]}